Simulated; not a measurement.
{"property": "how strain changes a point defect's energies", "host": "zircon-type HfSiO4", "formula": "HfSiO4", "defect": "B on a site of Si paired with La on a site of Hf", "symbol": "B_Si–La_Hf", "method": "Plane-wave PAW DFT, in a supercell of 180 sites with one k-point away from Γ, Gaussian smearing of 0.01 eV and no symmetry, at 0 K and without vibrations, dispersion or spin–orbit coupling. Each charge starts from its own lowest site, structure and spin, which a search of many sites, rebonded shapes and random moves had found in r²SCAN and HSE06, without strain and with an older build. HSE06 relaxed the atoms to 0.005 eV/Å without strain, and to 0.01 at each strain of the series. DD-r²SCAN and r²SCAN each moved the atoms again, without strain. Each method has its own lattice and elastic constants, and its cutoff's middle is 510 eV in HSE06, 570 eV in DD-r²SCAN and 570 eV in r²SCAN. DD-r²SCAN is a dielectric-dependent global hybrid on r²SCAN, whose 26.9% of exact exchange is the inverse of r²SCAN's optical permittivity. Each relaxed cell was searched for lower electronic states, with an open shell's net spin held. A strained one starts from the unstrained structure and magnetic order, so another form may come lower under strain. Dipoles come from the stress less the perfect supercell's, averaged over the defect's own symmetry. Charged formation energies have Kumagai and Oba's correction, with r²SCAN's static permittivity and its slope in the strain. Their dipoles take the band edge's own slope, in place of the program's estimated offset.", "known_error": "Against measurements, and as a share of their mean size, HSE06 missed the volumes of 12 dopants in Si, Ge, GaAs and diamond by 20% on average, the pressure shifts of 16 levels in Si, Ge, GaAs and InP by 19%, and the traceless dipoles of 6 defects in Si and diamond by 26%, with every clear sign right. Most of those levels' shifts are largely the band's own. No other host was checked, and so no oxide or nitride.", "definitions": "Strain and stress are positive in tension. The conventional cell's a lies along x and its b in the plane of x and y, and tensors are listed as xx, yy, zz, yz, xz and xy. The elastic dipole is minus the formation energy's slope in the strain, with the atoms' chemical potentials fixed. The relaxation volume is that energy's slope in the pressure, where 1 Å³ is 6.24 meV/GPa. It's the crystal's change of volume at a fixed number of sites. An atom's listed neighbours are only its nearest, and may leave out bonds that are over about a tenth longer. A charged defect's values depend on where its electrons go, and have the Fermi level tied to the valence band's top unless they name the conduction band. Where a strain splits either edge, dipoles and slopes take its mean, while the series takes the highest valence state and the lowest conduction one. Under biaxial strain the crystal is a film on the named plane with a free face, and under uniaxial stress a bar along the named direction with free sides, both by linear elasticity. Slopes are for the printed orientation under each equivalent plane or direction. The series takes at each sign the one that lowers the energy most, as if the defect could turn. Each charge is oriented and turned by itself, so the difference of two charges' printed slopes needn't be a level's. The values hold only for the printed form and its copies under the host's symmetry. Any form on an unlike site or along an unlike bond wasn't strained, though it can lie close in energy and have slopes of the other sign.", "notes": ["At the charge -2: In the search this pair lay above its separated parts at every Fermi level, so it isn't bound, and would last only while they can't move.", "By the search it can also take the charge +1, at which it wasn't strained.", "All the methods share a supercell and k-point that needn't have the host's symmetry. Where an unpaired electron has nearly equal orbitals to choose from, that can pick one or turn the dipole."], "host_crystal": {"space_group": "I4_1/amd", "a_b_c_Å": {"HSE06": [6.591, 6.591, 5.958], "DD-r²SCAN": [6.552, 6.552, 5.937], "r²SCAN": [6.581, 6.581, 5.971]}, "volume_per_atom_Å3": {"HSE06": 10.78, "DD-r²SCAN": 10.62, "r²SCAN": 10.78}, "bulk_modulus_GPa": {"HSE06": 231, "DD-r²SCAN": 248, "r²SCAN": 235}, "elastic_constants_in_HSE06_GPa": {"C11": 438, "C12": 66, "C13": 155, "C33": 507, "C44": 116, "C66": 53}, "band_gap_eV": {"HSE06": 7.24, "DD-r²SCAN": 8.67, "r²SCAN": 5.99}, "gap_under_pressure_meV_per_GPa": {"HSE06": 24.6, "DD-r²SCAN": 24.3, "r²SCAN": 24.8}, "dipole_to_add_per_unit_charge_for_the_conduction_band_in_HSE06_eV": [5.8, 5.8, 5.3, 0.0, 0.0, 0.0]}, "states": [{"charge": 0, "net_spin_μB": 0, "structure_in_HSE06": {"point_group_within_0.1_Å": "m", "in_words": "One La has 7 O at 2.30 to 2.46 Å, 1 O at 2.65 Å and 2 Si at 3.03 to 3.07 Å, and lies on a site of Hf, which in the perfect crystal has 8 neighbours at a mean 2.19 Å. One B has 4 O at 1.38 to 1.56 Å, and lies 0.38 Å from a site of Si, which in the perfect crystal has 4 neighbours at a mean 1.62 Å. The host's other largest moves are O by 0.61 Å and O by 0.39 Å.", "nearest_atoms_Å": ["La -1.65 0.00 -0.92", "B 1.65 0.00 0.92", "O 1.56 -1.14 1.67", "O 1.56 1.15 1.68", "O 2.45 0.01 -0.34", "O 0.97 0.00 -0.48", "O -1.72 -2.27 -1.32", "O -1.72 2.26 -1.32", "O -3.94 -0.01 -0.57", "O -1.68 1.28 1.14", "O -1.69 -1.29 1.14", "O -0.42 0.00 -3.02", "O -2.98 0.00 -2.99", "Si -1.72 -0.01 2.12", "Si -1.72 0.00 -3.99"]}, "Bader_charges_and_volumes_in_HSE06": "La +2.26 e and 16.1 Å³; B +2.42 e and 1.3 Å³; the perfect host's Hf +2.85 e and 9.4 Å³; the perfect host's O -1.54 e and 13.1 Å³; the perfect host's Si +3.30 e and 2.8 Å³", "elastic_dipole_eV": {"HSE06": [16.1, 16.2, 23.7, 0.0, -2.6, 0.0], "DD-r²SCAN": [15.9, 17.5, 25.1, 0.0, -2.7, 0.0], "r²SCAN": [14.7, 16.7, 23.9, 0.0, -2.7, 0.0]}, "relaxation_volume_Å3": {"HSE06": 12.3, "DD-r²SCAN": 12.0, "r²SCAN": 12.0}, "slopes_of_the_formation_energy": {"meV_per_%_of_biaxial_strain": {"(0 0 1)": {"HSE06": -179, "DD-r²SCAN": -180, "r²SCAN": -165}}, "meV_per_%_of_strain_under_uniaxial_stress": {"[1 0 0]": {"HSE06": -84, "DD-r²SCAN": -77, "r²SCAN": -68}, "[0 1 0]": {"HSE06": -86, "DD-r²SCAN": -94, "r²SCAN": -89}}}}, {"charge": -1, "net_spin_μB": 1, "structure_in_HSE06": {"point_group_within_0.04_Å": "m", "in_words": "One La has 8 O at 2.31 to 2.48 Å and 2 Si at 3.02 to 3.08 Å, and lies on a site of Hf, which in the perfect crystal has 8 neighbours at a mean 2.19 Å. One B has 4 O at 1.46 to 1.48 Å, and lies 0.21 Å from a site of Si, which in the perfect crystal has 4 neighbours at a mean 1.62 Å. The host's other largest moves are O by 0.47 Å and O by 0.30 Å. The largest moments, in μB, are 0.49 on O and 0.39 on O.", "nearest_atoms_Å": ["La -1.66 0.00 -0.81", "B 1.66 0.00 0.81", "O 1.55 -1.14 1.71", "O 1.56 1.14 1.71", "O 2.80 0.00 -0.13", "O 0.78 0.00 -0.38", "O -1.77 -2.27 -1.21", "O -1.78 2.27 -1.22", "O -3.98 -0.01 -0.46", "O -1.76 1.29 1.25", "O -1.76 -1.29 1.25", "O -0.46 0.00 -2.92", "O -3.02 0.01 -2.89", "Si -1.77 0.00 2.21", "Si -1.76 0.01 -3.88"]}, "Bader_charges_and_volumes_in_HSE06": "La +2.26 e and 15.8 Å³; B +2.43 e and 1.2 Å³", "elastic_dipole_eV": {"HSE06": [14.6, 15.4, 17.8, 0.0, -0.2, 0.0], "DD-r²SCAN": [15.9, 16.8, 19.2, 0.0, -0.4, 0.0], "r²SCAN": [14.7, 16.0, 17.9, 0.0, -0.3, 0.0]}, "relaxation_volume_Å3": {"HSE06": 10.8, "DD-r²SCAN": 11.0, "r²SCAN": 10.8}, "relaxation_volume_with_the_Fermi_level_at_the_conduction_band_Å3": {"HSE06": 6.9, "DD-r²SCAN": 7.1, "r²SCAN": 6.9}, "slopes_of_the_formation_energy": {"meV_per_%_of_biaxial_strain": {"(0 0 1)": {"HSE06": -191, "DD-r²SCAN": -210, "r²SCAN": -195}}, "meV_per_%_of_strain_under_uniaxial_stress": {"[1 0 0]": {"HSE06": -87, "DD-r²SCAN": -95, "r²SCAN": -86}, "[0 1 0]": {"HSE06": -95, "DD-r²SCAN": -104, "r²SCAN": -99}}}}, {"charge": -2, "net_spin_μB": 0, "structure_in_HSE06": {"point_group_within_0.1_Å": "m", "in_words": "One La has 8 O at 2.32 to 2.50 Å and 2 Si at 3.02 to 3.06 Å, and lies on a site of Hf, which in the perfect crystal has 8 neighbours at a mean 2.19 Å. One B has 4 O at 1.44 to 1.52 Å, and lies on a site of Si, which in the perfect crystal has 4 neighbours at a mean 1.62 Å.", "nearest_atoms_Å": ["La -1.67 0.00 -0.73", "B 1.67 0.00 0.73", "O 0.61 0.00 -0.25", "O 2.83 -0.01 -0.21", "O 1.61 -1.14 1.72", "O 1.61 1.14 1.73", "O -1.77 -2.29 -1.12", "O -1.77 2.29 -1.13", "O -4.00 -0.01 -0.38", "O -0.43 0.01 -2.81", "O -1.79 1.30 1.34", "O -1.79 -1.30 1.34", "O -3.02 0.01 -2.83", "Si -1.77 0.00 2.29", "Si -1.72 0.01 -3.78"]}, "Bader_charges_and_volumes_in_HSE06": "La +2.25 e and 15.5 Å³; B +2.42 e and 1.3 Å³", "elastic_dipole_eV": {"HSE06": [17.5, 17.8, 15.0, 0.0, -0.2, 0.0], "DD-r²SCAN": [19.0, 19.4, 16.1, 0.0, -0.3, 0.0], "r²SCAN": [18.2, 18.6, 15.7, 0.0, -0.2, 0.0]}, "relaxation_volume_Å3": {"HSE06": 11.8, "DD-r²SCAN": 11.9, "r²SCAN": 12.1}, "relaxation_volume_with_the_Fermi_level_at_the_conduction_band_Å3": {"HSE06": 4.0, "DD-r²SCAN": 4.1, "r²SCAN": 4.2}, "slopes_of_the_formation_energy": {"meV_per_%_of_biaxial_strain": {"(0 0 1)": {"HSE06": -262, "DD-r²SCAN": -286, "r²SCAN": -270}}, "meV_per_%_of_strain_under_uniaxial_stress": {"[1 0 0]": {"HSE06": -123, "DD-r²SCAN": -133, "r²SCAN": -126}, "[0 1 0]": {"HSE06": -126, "DD-r²SCAN": -138, "r²SCAN": -130}}}}], "levels": [{"transition": "(0/-1)", "above_the_valence_band_eV": {"HSE06": 1.62, "DD-r²SCAN": 2.2, "r²SCAN": 0.55}, "growth_of_its_distance_from_the_valence_band_meV_per_GPa": {"HSE06": -9, "DD-r²SCAN": -7, "r²SCAN": -7}, "growth_of_its_distance_from_the_conduction_band_meV_per_GPa": {"HSE06": 34, "DD-r²SCAN": 31, "r²SCAN": 32}}, {"transition": "(-1/-2)", "above_the_valence_band_eV": {"HSE06": 1.84, "DD-r²SCAN": 2.59, "r²SCAN": 1.11}, "growth_of_its_distance_from_the_valence_band_meV_per_GPa": {"HSE06": 6, "DD-r²SCAN": 6, "r²SCAN": 8}, "growth_of_its_distance_from_the_conduction_band_meV_per_GPa": {"HSE06": 18, "DD-r²SCAN": 18, "r²SCAN": 17}}], "agreement_of_the_methods": "Each of the defect's volumes and slopes has 3 methods. Of the 18 that aren't close to zero, they agree on every sign, and their range is a median 9% of the largest size. They agree on the order of the charges' volumes.", "series_in_HSE06": {"hydrostatic_pressure": {"volume_change_%": [-1.5, 0.0, 1.5], "pressure_GPa": [3.61, 0.0, -3.33], "band_gap_eV": [7.323, 7.238, 7.152], "charge_0": {"change_in_formation_energy_meV": [262, 0, -272], "mean_distance_from_La_to_its_7_nearest_O_Å": [2.37, 2.38, 2.391], "mean_distance_from_B_to_its_3_nearest_O_Å": [1.41, 1.413, 1.415]}, "charge_-1": {"change_in_formation_energy_meV": [230, 0, -237], "mean_distance_from_La_to_its_8_nearest_O_Å": [2.387, 2.402, 2.417], "mean_distance_from_B_to_its_4_nearest_O_Å": [1.461, 1.466, 1.471]}, "charge_-2": {"change_in_formation_energy_meV": [254, 0, -259], "mean_distance_from_La_to_its_8_nearest_O_Å": [2.379, 2.392, 2.405], "mean_distance_from_B_to_its_4_nearest_O_Å": [1.486, 1.493, 1.499]}, "(0/-1)_above_the_valence_band_eV": [1.584, 1.616, 1.65], "(-1/-2)_above_the_valence_band_eV": [1.86, 1.836, 1.814]}, "biaxial_strain_on_(0 0 1)": {"strain_%": [-2.0, -1.0, 0.0, 1.0, 2.0], "stress_GPa": [-9.11, -4.33, 0.0, 3.88, 7.31], "volume_change_per_unit_strain": 1.39, "band_gap_eV": [7.374, 7.32, 7.238, 7.15, 7.062], "rise_of_the_valence_top_beyond_its_mean_slope_meV": [-2, 1, 0, 5, 11], "charge_0": {"change_in_formation_energy_meV": [296, 163, 0, -192, -403], "mean_distance_from_La_to_its_7_nearest_O_Å": [2.372, 2.375, 2.38, 2.386, 2.393], "mean_distance_from_B_to_its_3_nearest_O_Å": [1.405, 1.408, 1.413, 1.417, 1.42]}, "charge_-1": {"change_in_formation_energy_meV": [372, 186, 0, -196, -392], "mean_distance_from_La_to_its_8_nearest_O_Å": [2.381, 2.391, 2.402, 2.413, 2.425], "mean_distance_from_B_to_its_4_nearest_O_Å": [1.459, 1.463, 1.466, 1.469, 1.471]}, "charge_-2": {"change_in_formation_energy_meV": [521, 257, 0, -268, -537], "mean_distance_from_La_to_its_8_nearest_O_Å": [2.373, 2.382, 2.392, 2.402, 2.412], "mean_distance_from_B_to_its_4_nearest_O_Å": [1.482, 1.488, 1.493, 1.497, 1.5]}, "(0/-1)_above_the_valence_band_eV": [1.692, 1.639, 1.616, 1.612, 1.626], "(-1/-2)_above_the_valence_band_eV": [1.986, 1.907, 1.836, 1.764, 1.692]}, "uniaxial_stress_along_[1 0 0]_unless_another_is_named": {"strain_%": [-1.0, 0.0, 1.0], "stress_GPa": [-4.05, 0.0, 3.74], "volume_change_per_unit_strain": 0.66, "band_gap_eV": [7.277, 7.238, 7.197], "charge_0": {"direction": ["[1 0 0]", null, "[0 1 0]"], "change_in_formation_energy_meV": [72, 0, -85], "mean_distance_from_La_to_its_7_nearest_O_Å": [2.38, 2.38, 2.385], "mean_distance_from_B_to_its_3_nearest_O_Å": [1.41, 1.413, 1.414]}, "charge_-1": {"direction": ["[1 0 0]", null, "[0 1 0]"], "change_in_formation_energy_meV": [84, 0, -96], "mean_distance_from_La_to_its_8_nearest_O_Å": [2.395, 2.402, 2.406], "mean_distance_from_B_to_its_4_nearest_O_Å": [1.465, 1.466, 1.468]}, "charge_-2": {"direction": ["[1 0 0]", null, "[0 1 0]"], "change_in_formation_energy_meV": [120, 0, -129], "mean_distance_from_La_to_its_8_nearest_O_Å": [2.387, 2.392, 2.397], "mean_distance_from_B_to_its_4_nearest_O_Å": [1.49, 1.493, 1.494]}, "(0/-1)_above_the_valence_band_eV": [1.628, 1.616, 1.604], "(-1/-2)_above_the_valence_band_eV": [1.873, 1.836, 1.803]}}, "run_times": ["HSE06 relaxation and search for lower states of the perfect supercell, in the DFT code (180 atoms): 38 s on one H200.", "HSE06 relaxation and search for lower states, in the DFT code, 3 runs (180 atoms): 46 to 63 s each on one H100.", "HSE06 relaxations and searches for lower states under strain of the perfect supercell, in the DFT code, 4 runs (180 atoms): 69 to 143 s each on one H200.", "HSE06 relaxations and searches for lower states under strain, in the DFT code, 3 runs (180 atoms): 292 to 304 s each on one H100.", "DD-r²SCAN relaxation and search for lower states of the perfect supercell, in the DFT code (180 atoms): 55 s on one H200.", "DD-r²SCAN relaxation and search for lower states, in the DFT code, 3 runs (180 atoms): 68 to 76 s each on one H100.", "r²SCAN relaxation and search for lower states of the perfect supercell, in the DFT code (180 atoms): 201 s on 16 vCPUs (AMD EPYC).", "r²SCAN relaxation and search for lower states, in the DFT code, 3 runs (180 atoms): 325 to 448 s each on 16 vCPUs (AMD EPYC 9755, Intel Xeon 6975P-C)."]}